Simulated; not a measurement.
{"material": "Fddd TiSi₂(001) on P-4m2 Ga₂AsP(001) [zincblende (100)]", "family": "metals on semiconductors and insulators", "design": {"substrate": "Ga2AsP", "film": "TiSi2", "fit": 1}, "method": "One abrupt interface between two stoichiometric slabs in vacuum, at 0 K, with the film strained to the substrate. Indices are on the axes of each space group's standard setting. Each crystal was relaxed beforehand in r²SCAN+rVV10 in VASP. The learned potential PET-MAD ranked its faces and endings, and with D3 chose the arrangement, and but for magnetic metals and some other magnets set the film's thinning and inner displacements and each slab's far face, which DFT holds as they are. r²SCAN+rVV10 in our DFT code (PAW, 480 eV, dipole correction) relaxed up to 6 Å on each side of the interface, and the same atoms of each slab alone, for up to three pairs of endings. The values are those of the pair with the highest work of separation less the cost of its two cuts, which is the potential's less what the bare slabs gain in DFT. Band edges are those of the unstrained bulk crystals in HSE06, plus any spin–orbit shift from r²SCAN in VASP, lined up by the atoms' potentials in each slab's middle, and followed to the interface along any field there.", "check_against_measurements": {"summary": "The barriers were compared with published measurements on 249 pairs, whatever face was measured and with a pair's two barriers related by its measured gap, and were 0.45 eV off for electrons and 0.53 for holes (root mean square), with the largest misses on wide gaps. Their differences between two substrates under one metal beat predicting none, though for electrons only narrowly without the gaps of over 5 eV, but those between two metals on one substrate didn't: they were 0.44 eV off against 0.38, though 70% of those measured at 0.2 eV or more had the right sign. The works were compared with those of 62 pairs, mostly from liquid drops on ceramics or glass and then raised by 28% (the median by which the solid metals' calculated surface energies exceed their liquids' measured surface tensions), and were 0.76 J/m² too high on average, most of all on nitrides, SiC and diamond, and their differences were worse than predicting none (1.04 against 0.54 J/m²). The dipole is unchecked. Where two metals' barriers were calculated to differ by 0.65 eV or more, the measured difference was typically a third of that, so a ranking of metals is the calculation's, and may not hold in real contacts. The 25 electron barriers that were calculated at 0.6 eV or less, with 1.5 eV or more for holes, were 0.5 eV too low on average. About a fifth of the library was added after this comparison: most of its magnets, ordered alloys and semimetals, every crystal of over 24 atoms, and those with Pr, Nd or a noble gas. Eleven electron barriers with those metals, seven of them Cr's, were then 0.77 eV off, or 0.43 without Cr on BN, which was 2.2 eV too low. Three more were stopped unfinished.", "properties": {"electron barrier": {"bar": "missed, with an error in a change of substrate of 0.63 eV, against a bar of 0.40 and 1.31 for predicting no change", "least_change_taken_as_resolved": "0.65 eV"}, "hole barrier": {"bar": "missed, with an error in a change of substrate of 0.80 eV, against a bar of 0.40 and 1.71 for predicting no change", "least_change_taken_as_resolved": "0.8 eV"}}, "failed": {"a barrier's change between two metals on one substrate": "an error of 0.44 eV, against a bar of 0.40 and 0.38 for predicting no change", "work of separation": "an error in a change of 1.04 J/m², against a bar of 0.45 and 0.54 for predicting no change"}}, "warnings": ["Under this face, Ga₂AsP's ordered cell has planes with unlike shares of As and P, where a random alloy's are alike. So its bare levels and the values belong to this ordering and ending, and needn't be the alloy's.", "Ga₂AsP is a small ordered cell, which stands for a crystal whose mixed atoms are usually disordered. Its gap and band edges may differ from a random one's by a few tenths of an eV.", "Nothing tests how far the two crystals would react in time, or whether this interface could be grown. Other faces, endings or oxygen contents can give very different values."], "caution": "Some of these results are doubtful; see the notes after them.", "substrate": {"formula": "Ga2AsP", "space_group": "P-4m2", "lattice_lengths_A": [3.912, 3.912, 5.561], "face": "(001)", "cells_in_the_ending": 2, "outer_planes_before_relaxing": "Ga, P₂ at 1.3 Å, Ga₂ at 2.7 Å", "on_the_relaxed_bare_face": "each element's outermost atom lies at a depth of 0.0 Å for Ga, 0.2 Å for P and 3.1 Å for As", "hse06_gap_eV": 1.76, "r2scan_rvv10_gap_without_spin_orbit_coupling_eV": 1.45, "spin_orbit_coupling_included": true, "bare_ionisation_energy_eV": 5.08, "bare_electron_affinity_eV": 3.32}, "film": {"formula": "TiSi2", "space_group": "Fddd", "lattice_lengths_A": [4.777, 8.226, 8.508], "face": "(001)", "cells_in_the_ending": 1, "outer_planes_before_relaxing": "TiSi₂, TiSi₂ at 2.1 Å", "on_the_relaxed_bare_face": "each element's outermost atom lies at a depth of 0.0 Å for Ti and 0.0 Å for Si", "note": "The lattice lengths are the unstrained crystal's, and the bare levels the strained film's.", "bare_work_function_eV": 3.85}, "fit": "5 cells of TiSi₂(001) on 6 of Ga₂AsP(001), with [010] along [010], in 91.8 Å² and 186 atoms; the film is strained by −1.7% and −4.9% in the plane and +1.3% along its normal", "values": {"electron_barrier_eV": 1.11, "hole_barrier_eV": 0.65, "work_of_separation_J_per_m2": 1.58, "shortest_distance_across_A": 2.42, "interface_dipole_eV": -0.58}, "standard_errors": {}, "definitions": {"electron_barrier_eV": "The substrate's conduction edge less the Fermi level.", "hole_barrier_eV": "The Fermi level less the substrate's valence edge.", "work_of_separation_J_per_m2": "The energy to part the interface into two relaxed slabs, with the film still strained.", "shortest_distance_across_A": "The shortest distance between an atom of the substrate and one of the film.", "interface_dipole_eV": "How far joining raises the film's levels against the substrate's, from where a common vacuum level puts them."}, "search": ["the learned potential PET-MAD, with D3's dispersion, relaxed 32 placings of 2 pairs of endings, and has a work of separation of 1.70 J/m² for this one", "Ga₂AsP(001) is made neutral by a partly filled outer plane, and ends, before relaxing and in 2 cells of its face, in Ga, P₂ at 1.3 Å, Ga₂ at 2.7 Å", "TiSi₂ ends, before relaxing and in one cell of its face, in TiSi₂, TiSi₂ at 2.1 Å", "Ga₂AsP's indices are on its ordered cell's axes, and its (001) is the (100) face of its parent zincblende"], "other_endings": ["in the same DFT with Ga₂AsP ending in Ga, As₂ at 1.4 Å, Ga₂ at 2.9 Å, which ranks 0.08 J/m² behind: electron barrier 1.13 eV, hole barrier 0.63 eV, dipole −0.45 eV and work of separation 1.50 J/m², with a bare ionisation energy of 4.93 eV for Ga₂AsP and Si–Ga nearest across (its joined cell's furthest atom, of Ga, moved 0.80 Å)"], "bonding": "shortest distance across 2.42 Å (Si–Ga, the film's atom first); contacts within 1.17 times their covalent radii and 0.7 Å of both atoms' shortest: Si–Ga 6.5 per nm² at 2.42–2.52 Å, Ti–P 6.5 per nm² at 2.56–2.95 Å, Ti–Ga 6.5 per nm² at 2.79–2.89 Å", "structure": {"cell_A": [[0.0, 7.824, 0.0], [-11.737, -3.912, 0.0], [0.0, 0.0, 46.08]], "symbols": "Ga As As Ga Ga P P Ga Ga As As Ga Ga P P Ga Ga As As Ga Ga P P Ga Ga As As Ga Ga P P Ga Ga As As Ga Ga P P Ga Ga As As Ga Ga P P Ga Ga As As Ga Ga P P Ga Ga As As Ga Ga P P Ga Ga As As Ga Ga P P Ga Ga As As Ga Ga P P Ga Ga As As Ga Ga P P Ga Ga As As Ga Ga P P Ga Ti Si Si Ti Si Si Ti Si Si Ti Si Si Ti Si Si Ti Si Si Ti Si Si Ti Si Si Ti Si Si Ti Si Si Ti Si Si Ti Si Si Ti Si Si Ti Si Si Ti Si Si Ti Si Si Ti Si Si Ti Si Si Ti Si Si Ti Si Si Ti Si Si Ti Si Si Ti Si Si Ti Si Si Ti Si Si Ti Si Si Ti Si Si Ti Si Si Ti Si Si Ti Si Si", "substrate_atoms": 96, "positions_from_the_learned_potential_A": [[-9.78, 3.92, 6.5], [-8.15, 0.0, 6.62], [-7.5, 3.92, 6.62], [-7.82, -1.95, 8.15], [-7.83, 1.96, 8.15], [-5.87, 1.95, 9.52], [-5.87, -1.95, 9.52], [-5.87, 3.91, 10.85], [-9.78, 3.91, 10.85], [-7.82, 0.0, 12.29], [-7.82, 3.91, 12.29], [-7.82, -1.96, 13.73], [-7.82, 1.96, 13.73], [-5.87, 1.96, 15.07], [-5.87, -1.96, 15.07], [-5.87, 3.91, 16.41], [-9.78, 3.91, 16.41], [-7.82, 0.0, 17.85], [-7.82, 3.91, 17.85], [-7.82, -1.96, 19.29], [-7.82, 1.96, 19.29], [-5.87, 1.96, 20.63], [-5.87, -1.96, 20.63], [-5.88, 3.9, 21.94], [-9.78, 3.91, 22.0], [-7.82, 0.05, 23.44], [-7.79, 3.94, 23.41], [-7.71, -1.92, 24.86], [-7.88, 2.03, 24.9], [-5.9, 1.82, 26.21], [-5.69, -1.71, 26.22], [-5.44, 3.94, 26.94], [-1.96, 3.92, 6.5], [-0.32, 0.0, 6.62], [-11.42, 0.01, 6.62], [-11.74, 1.96, 8.15], [-0.0, 1.96, 8.15], [-9.78, -1.96, 9.52], [-9.78, 1.96, 9.52], [-9.78, 0.0, 10.85], [-1.96, 3.91, 10.85], [0.0, 0.0, 12.29], [0.0, 3.91, 12.29], [0.0, 5.87, 13.73], [0.0, 1.96, 13.73], [-9.78, -1.96, 15.07], [-9.78, 1.96, 15.07], [-9.78, 0.0, 16.41], [-1.96, 3.91, 16.41], [0.0, 0.0, 17.85], [0.0, 3.91, 17.85], [0.0, 5.87, 19.29], [0.0, 1.96, 19.29], [-9.78, -1.96, 20.63], [-9.78, 1.96, 20.63], [-9.78, 0.0, 21.99], [-1.94, 3.9, 21.98], [-0.03, 7.78, 23.42], [-11.73, -0.06, 23.44], [-0.11, 5.81, 24.86], [-11.68, -2.04, 24.9], [-9.61, -2.17, 26.2], [-9.94, 2.15, 26.19], [-9.77, -0.01, 26.9], [-5.87, 0.0, 6.5], [-4.23, 3.92, 6.62], [-3.59, 0.01, 6.62], [-3.91, 1.96, 8.15], [-3.91, 5.87, 8.15], [-1.96, 5.86, 9.52], [-1.95, 1.96, 9.52], [-1.96, -0.0, 10.85], [-5.87, 0.0, 10.85], [-3.91, 3.91, 12.29], [-3.91, -0.0, 12.29], [-3.91, 1.96, 13.73], [-3.91, 5.87, 13.73], [-1.96, 5.87, 15.07], [-1.96, 1.96, 15.07], [-1.96, -0.0, 16.41], [-5.87, 0.0, 16.41], [-3.91, 3.91, 17.85], [-3.91, -0.0, 17.85], [-3.91, 1.96, 19.29], [-3.91, 5.87, 19.29], [-1.96, 5.87, 20.63], [-1.96, 1.96, 20.63], [-1.94, 0.01, 21.94], [-5.88, 0.02, 21.98], [-3.94, 3.87, 23.36], [-3.89, 0.04, 23.35], [-3.91, 1.95, 24.86], [-3.91, 5.87, 24.69], [-2.14, 5.61, 26.21], [-1.92, 2.08, 26.21], [-2.37, -0.04, 26.94], [-7.42, 3.89, 39.58], [-5.02, 2.63, 39.49], [-5.13, 5.15, 39.49], [-6.25, 1.93, 37.37], [-3.88, 3.21, 37.37], [-6.26, 4.58, 37.37], [-5.07, 3.89, 35.24], [-5.06, -1.28, 35.23], [-5.08, 1.24, 35.23], [-6.24, -1.99, 33.08], [-6.22, 3.18, 33.12], [-3.89, 4.59, 33.09], [-7.43, 3.89, 31.07], [-5.08, 2.65, 30.92], [-5.04, 5.17, 30.91], [-3.89, 5.85, 28.59], [-3.87, 3.17, 28.79], [-6.47, 4.63, 28.99], [-0.38, -0.02, 39.58], [-9.72, 2.63, 39.49], [-9.82, -2.67, 39.49], [-10.94, 1.93, 37.37], [-8.57, 3.21, 37.37], [-10.96, -3.25, 37.37], [-9.77, 3.89, 35.24], [-9.76, -1.28, 35.23], [-9.77, 1.24, 35.23], [-10.95, -1.97, 33.1], [-10.93, 3.19, 33.13], [-8.61, 4.6, 33.14], [-0.37, -0.01, 31.07], [-9.78, 2.62, 30.96], [-9.76, -2.65, 30.96], [-8.72, -1.93, 28.69], [-8.62, 3.26, 28.91], [-10.91, -3.29, 28.9], [-9.77, -0.02, 39.58], [-7.37, -1.28, 39.49], [-7.47, 1.24, 39.49], [-8.59, -1.98, 37.37], [-6.23, -0.71, 37.37], [-8.61, 0.66, 37.37], [-7.42, -0.02, 35.24], [-7.41, 2.63, 35.23], [-7.43, 5.16, 35.23], [-8.58, 1.93, 33.1], [-8.59, -0.71, 33.09], [-6.22, 0.65, 33.1], [-9.77, -0.02, 30.97], [-7.45, -1.28, 30.93], [-7.36, 1.26, 30.99], [-6.24, 1.97, 28.74], [-6.34, -0.74, 28.73], [-8.43, 0.69, 28.89], [-5.07, -0.02, 39.58], [-2.68, 6.54, 39.49], [-2.78, 1.24, 39.49], [-3.9, 5.85, 37.37], [-1.53, 7.12, 37.37], [-3.92, 0.66, 37.37], [-2.72, -0.02, 35.24], [-2.72, 2.63, 35.23], [-2.73, 5.16, 35.23], [-3.9, 1.94, 33.08], [-3.91, -0.72, 33.09], [-1.58, 0.69, 33.13], [-5.07, -0.04, 30.92], [-2.75, 6.53, 30.91], [-2.72, 1.23, 30.92], [-1.56, 1.92, 28.74], [-1.34, 7.07, 28.98], [-3.93, 0.71, 28.79], [-2.73, 3.89, 39.58], [-0.33, 2.63, 39.49], [-0.43, 5.15, 39.49], [-1.55, 1.93, 37.37], [-10.92, -0.71, 37.37], [-1.57, 4.58, 37.37], [-0.38, 3.89, 35.24], [-0.37, 6.54, 35.23], [-0.38, 1.24, 35.23], [-1.55, 5.86, 33.08], [-1.57, 3.22, 33.09], [-10.94, 0.67, 33.1], [-2.73, 3.91, 30.92], [-0.44, 2.61, 30.99], [-0.35, 5.16, 30.93], [-10.82, 1.9, 28.7], [-11.1, -0.72, 28.9], [-1.46, 4.62, 28.75]], "relaxed_positions_A": [[-9.78, 3.92, 6.5], [-8.15, 0.0, 6.62], [-7.5, 3.92, 6.62], [-7.82, -1.95, 8.15], [-7.83, 1.96, 8.15], [-5.87, 1.95, 9.52], [-5.87, -1.95, 9.52], [-5.87, 3.91, 10.85], [-9.78, 3.91, 10.85], [-7.82, 0.0, 12.29], [-7.82, 3.91, 12.29], [-7.82, -1.96, 13.73], [-7.82, 1.96, 13.73], [-5.87, 1.96, 15.07], [-5.87, -1.96, 15.07], [-5.87, 3.91, 16.41], [-9.78, 3.91, 16.41], [-7.82, 0.0, 17.85], [-7.82, 3.91, 17.85], [-7.82, -1.96, 19.29], [-7.82, 1.96, 19.29], [-5.87, 1.96, 20.63], [-5.87, -1.96, 20.63], [-5.88, 3.89, 21.94], [-9.78, 3.91, 22.0], [-7.82, 0.05, 23.45], [-7.79, 3.93, 23.42], [-7.69, -1.94, 24.87], [-7.88, 2.02, 24.92], [-5.89, 1.78, 26.25], [-5.65, -1.74, 26.19], [-5.36, 3.93, 26.97], [-1.96, 3.92, 6.5], [-0.32, 0.0, 6.62], [-11.42, 0.01, 6.62], [-11.74, 1.96, 8.15], [-0.0, 1.96, 8.15], [-9.78, -1.96, 9.52], [-9.78, 1.96, 9.52], [-9.78, 0.0, 10.85], [-1.96, 3.91, 10.85], [0.0, 0.0, 12.29], [0.0, 3.91, 12.29], [0.0, 5.87, 13.73], [0.0, 1.96, 13.73], [-9.78, -1.96, 15.07], [-9.78, 1.96, 15.07], [-9.78, 0.0, 16.41], [-1.96, 3.91, 16.41], [0.0, 0.0, 17.85], [0.0, 3.91, 17.85], [0.0, 5.87, 19.29], [0.0, 1.96, 19.29], [-9.78, -1.96, 20.63], [-9.78, 1.96, 20.63], [-9.78, -0.0, 22.0], [-1.94, 3.89, 21.98], [-0.03, 7.8, 23.42], [-11.74, -0.05, 23.45], [-0.13, 5.84, 24.87], [-11.68, -2.03, 24.92], [-9.6, -2.19, 26.2], [-9.96, 2.17, 26.2], [-9.77, -0.01, 26.9], [-5.87, 0.0, 6.5], [-4.23, 3.92, 6.62], [-3.59, 0.01, 6.62], [-3.91, 1.96, 8.15], [-3.91, 5.87, 8.15], [-1.96, 5.86, 9.52], [-1.95, 1.96, 9.52], [-1.96, 0.0, 10.85], [-5.87, 0.0, 10.85], [-3.91, 3.91, 12.29], [-3.91, 0.0, 12.29], [-3.91, 1.96, 13.73], [-3.91, 5.87, 13.73], [-1.96, 5.87, 15.07], [-1.96, 1.96, 15.07], [-1.96, 0.0, 16.41], [-5.87, 0.0, 16.41], [-3.91, 3.91, 17.85], [-3.91, 0.0, 17.85], [-3.91, 1.96, 19.29], [-3.91, 5.87, 19.29], [-1.96, 5.87, 20.63], [-1.96, 1.96, 20.63], [-1.94, 0.02, 21.94], [-5.88, 0.02, 21.97], [-3.94, 3.85, 23.35], [-3.89, 0.06, 23.34], [-3.91, 1.95, 24.88], [-3.91, 5.87, 24.64], [-2.17, 5.64, 26.18], [-1.92, 2.12, 26.26], [-2.45, -0.03, 26.97], [-7.43, 3.9, 39.66], [-5.03, 2.64, 39.57], [-5.13, 5.16, 39.57], [-6.25, 1.94, 37.45], [-3.88, 3.21, 37.45], [-6.27, 4.58, 37.45], [-5.08, 3.9, 35.32], [-5.07, -1.28, 35.31], [-5.08, 1.25, 35.31], [-6.24, -1.98, 33.15], [-6.22, 3.2, 33.2], [-3.9, 4.6, 33.16], [-7.44, 3.9, 31.12], [-5.07, 2.65, 30.98], [-5.06, 5.18, 30.94], [-3.89, 5.86, 28.55], [-3.85, 3.18, 28.83], [-6.52, 4.63, 28.97], [-0.38, -0.01, 39.66], [-9.72, 2.64, 39.57], [-9.83, -2.67, 39.57], [-10.95, 1.94, 37.45], [-8.58, 3.21, 37.45], [-10.96, -3.24, 37.45], [-9.77, 3.9, 35.32], [-9.76, -1.28, 35.31], [-9.78, 1.25, 35.31], [-10.95, -1.97, 33.17], [-10.93, 3.2, 33.21], [-8.61, 4.59, 33.21], [-0.37, -0.01, 31.12], [-9.77, 2.64, 31.01], [-9.77, -2.66, 31.02], [-8.77, -1.91, 28.68], [-8.6, 3.26, 28.94], [-10.94, -3.29, 28.94], [-9.77, -0.01, 39.66], [-7.37, -1.28, 39.57], [-7.48, 1.25, 39.57], [-8.6, -1.97, 37.45], [-6.23, -0.7, 37.45], [-8.62, 0.67, 37.45], [-7.42, -0.01, 35.32], [-7.42, 2.64, 35.31], [-7.43, 5.16, 35.31], [-8.6, 1.94, 33.17], [-8.59, -0.7, 33.17], [-6.24, 0.66, 33.16], [-9.77, -0.01, 31.04], [-7.44, -1.29, 30.99], [-7.39, 1.28, 31.05], [-6.27, 1.98, 28.78], [-6.34, -0.71, 28.81], [-8.45, 0.64, 28.95], [-5.08, -0.01, 39.66], [-2.68, 6.55, 39.57], [-2.78, 1.25, 39.57], [-3.9, 5.85, 37.45], [-1.54, 7.13, 37.45], [-3.92, 0.67, 37.45], [-2.73, -0.01, 35.32], [-2.72, 2.64, 35.31], [-2.74, 5.16, 35.31], [-3.9, 1.94, 33.14], [-3.9, -0.71, 33.15], [-1.58, 0.69, 33.2], [-5.08, -0.03, 30.99], [-2.74, 6.53, 30.94], [-2.73, 1.24, 30.98], [-1.53, 1.91, 28.78], [-1.28, 7.08, 28.96], [-3.95, 0.71, 28.83], [-2.73, 3.9, 39.66], [-0.33, 2.64, 39.57], [-0.44, 5.16, 39.57], [-1.56, 1.94, 37.45], [-10.93, -0.7, 37.45], [-1.58, 4.58, 37.45], [-0.38, 3.9, 35.32], [-0.37, 6.55, 35.31], [-0.39, 1.25, 35.31], [-1.56, 5.87, 33.15], [-1.57, 3.23, 33.16], [-10.95, 0.68, 33.17], [-2.72, 3.92, 30.99], [-0.42, 2.61, 31.05], [-0.36, 5.18, 30.99], [-10.77, 1.89, 28.69], [-11.09, -0.67, 28.95], [-1.47, 4.6, 28.82]], "largest_force_eV_per_A": 0.049}, "notes_on_the_results": {"known_limit": "Against measurements of liquid metals on crystals with a gap, this method's works of separation did worse than predicting no change. They are those of ideal, clean faces, and can be many times the measured ones, above all on diamond, SiC and nitrides. ", "warnings": ["Ga₂AsP's bare levels, and so the dipole, are those of its partly filled plane, and may be far from a real surface's. So may the line-up, where the crystals hardly bond."]}, "run_times": ["structure search with the learned potential PET-MAD and D3 (186 atoms): 474 s on 16 vCPUs (AMD EPYC).", "r²SCAN+rVV10 potentials and edges of a bulk crystal in our DFT code (4 atoms): 7 s on 16 vCPUs (Intel Xeon).", "HSE06 band edges of a bulk crystal in our DFT code (4 atoms): 6 s on 16 vCPUs (AMD EPYC).", "r²SCAN+rVV10 relaxation of a slab in our DFT code, 5 runs (90 to 186 atoms): 69 to 612 s each on 16 vCPUs (AMD EPYC, Intel Xeon).", "r²SCAN+rVV10 single point of a slab in our DFT code, 2 runs (186 atoms): 273 to 300 s each on 60 vCPUs (Intel Xeon).", "r²SCAN+rVV10 single point of a slab in our DFT code, 3 runs (90 to 96 atoms): 85 to 199 s each on 16 vCPUs (AMD EPYC, Intel Xeon)."]}